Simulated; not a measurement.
{"property": "nucleation of a metal on a surface: a small cluster, flat against heaped", "metal": "W", "atoms": 3, "substrate": "bare rutile TiO₂(110)", "series": ["W clusters on bare rutile TiO₂(110), by the number of atoms", "Clusters of 3 atoms on bare rutile TiO₂(110), by the metal", "Clusters of 3 W atoms, by the substrate"], "slab": "The slab was cut from the bulk crystal, with 3 trilayers, of which the lowest is held. Its back has split water, which stands in for the crystal below. Its cell has 126 atoms. Binding on this face swings with the number of layers. The slab's highest filled level lies in its lower half, about 0.3 eV inside the upper half's gap.", "method": "Plane-wave PAW DFT, with a dipole correction, a 2×2 k-mesh and 0.03 eV of Gaussian smearing, from which the energies are extrapolated to none. r²SCAN+rVV10 (cutoff 570 eV) chose the structures. PBEsol (510 eV) and rev-vdW-DF2 (510 eV) relaxed those again wherever they give a value, with no wider search. All are on r²SCAN+rVV10's lattice. In the DFT code each final energy had a search for lower electronic states with collinear spins, which doesn't try every magnetic order. There is no spin–orbit, zero-point or thermal term, and no vibrations were calculated. The free atom is in each method's lowest state, which needn't be the real atom's.", "search": "The learned potentials PET-MAD-S v1.6.0 and PET-OMat-S v1.0.0 (with D3) and a third one relaxed 370 random, grown and altered starts, and any that split or came within 4.3 Å of its periodic image was dropped. r²SCAN+rVV10 at 450 eV on a 1×1 k-mesh shifted off Γ began to relax 18 of their low structures, and went on with 9, of which 5 had the full settings. A potential also chose some of the relaxations' steps, but every structure here ends on DFT's own forces (at most 0.06 eV/Å, or 0.08 in the other relaxed methods).", "definitions": "A cluster is heaped if an atom sits on top of others, or stands over 1.2 Å above one and clearly further from the slab, so an upright one counts. Any other is called flat, and can be tilted, puckered or even three-dimensional. Either may be a saddle. One under which a bond of the slab has parted counts apart, as reacted. Reactions, alloying and defects weren't searched for. But for their difference, the energies are of the lower of flat and heaped, and a positive binding is a gain.", "known_errors": "This method missed our own marks against measurements. In r²SCAN+rVV10, dimers' binding on metals had a median error of 47% (0.09 eV; always guessing the measured median gives 34%), too strong in 6 of 14, with the right sign in 10 of 11 changes over 0.1 eV. Lone atoms' binding, nearly all on metals, had a median error of 26% (0.53 eV; always guessing the measured median gives 15%), too strong in 21 of 26, with the right sign in 48 of 62 changes over 0.1 eV. Whether the flat cluster of six is the lower gave the observed wetting in 50 of 59 pairs, and wrongly said 'wets' in 9 and 'does not wet' in 0, while guessing that metals alone are wetted gets 50. No nitride, silica or passivated face was among these. A search of twice the effort from another seed, on 25 random pairs of this sort, ended over 0.1 eV lower for 8 of 129 structures and as much higher for 1 (by at most 1.2 eV, or 11% of that one's binding against free atoms). It found 6 forms that the first hadn't, and missed 3. With a denser mesh (and a metal one layer thicker) or a wider sheet, the binding per atom of 12 clusters of four against free atoms moved by at most 0.09 eV (2%). Heaped less flat moved by at most 0.11 eV (10% of its mean size), but for one case whose new search missed the lowest heap, by 2.0 eV.", "doubts": ["Some of these results are doubtful; see the notes after them."], "energies_eV": {"heaped less flat, for the whole cluster (positive if flat is lower)": {"r²SCAN+rVV10": 0.1, "PBEsol": -0.01, "rev-vdW-DF2": -0.08}, "binding per atom, against lone adatoms": {"r²SCAN+rVV10": 1.16, "PBEsol": 1.34, "rev-vdW-DF2": 1.24}, "binding of the last atom, against a lone adatom": {"r²SCAN+rVV10": 1.79, "PBEsol": 2.1, "rev-vdW-DF2": 2.14}, "energy per atom over the bulk metal": {"r²SCAN+rVV10": 3.27, "PBEsol": 3.17, "rev-vdW-DF2": 2.99}, "binding per atom, against free atoms": {"r²SCAN+rVV10": 5.08, "PBEsol": 5.98, "rev-vdW-DF2": 5.74}}, "agreement_on_the_sign": {"heaped less flat, for the whole cluster (positive if flat is lower)": "the methods disagree", "binding per atom, against lone adatoms": "all 3 methods agree"}, "reacted_over_the_lowest_intact_in_r²SCAN+rVV10_eV": -0.65, "structures_in_r²SCAN+rVV10": {"surface_cell_ang": [[10.97, 0.0], [3.31, 10.46]], "flat": {"shape": "planar", "raised_atoms": 0, "distances_between_neighbours_ang": [2.38, 2.39, 2.61], "each_atom's_nearest_in_the_slab_ang": ["Ti 2.50", "O 1.97, O 2.06", "O 1.97, O 2.06"], "heights_over_the_clean_slab's_highest_atom_but_H_ang": [1.39, 0.59, 0.59], "largest_move_of_a_slab_atom_but_H_ang": 0.4, "bader_charge_e": 1.81, "atoms'_Hirshfeld_moments_muB": [-0.2, -0.1, -0.1], "moment_of_the_cell_muB": -1.7, "work_function_eV": 3.94, "binding_within_the_cluster_lifted_off_and_frozen_eV": 7.27, "binding_of_that_frozen_cluster_to_the_slab_eV": 7.97, "distance_to_its_periodic_image_ang": 8.8, "atoms_from_its_middle_ang": ["W 0.98 0.72 0.53", "W -1.26 0.69 -0.26", "W 0.28 -1.41 -0.27"], "nearest_slab_atoms_ang": ["O -0.96 0.89 -2.20", "O 0.56 -1.18 -2.21", "O 0.42 -3.40 -0.79", "O -3.11 1.43 -0.79", "Ti 1.03 0.76 -1.97", "O 2.69 -1.83 -0.88", "O -0.93 3.12 -0.88", "Ti -1.50 -1.10 -2.17", "Ti 1.82 -2.87 -2.28", "Ti -2.19 2.61 -2.28", "O 1.53 2.66 -1.99", "O 3.00 0.65 -1.99", "O -3.43 -0.97 -2.01", "O -1.96 -2.98 -2.02"]}, "heaped": {"shape": "planar", "raised_atoms": 1, "distances_between_neighbours_ang": [2.33, 2.34, 2.67], "each_atom's_nearest_in_the_slab_ang": ["O 2.10, O 2.13, O 2.17", "O 2.10, O 2.13, O 2.17", "O 3.98"], "heights_over_the_clean_slab's_highest_atom_but_H_ang": [0.59, 0.59, 2.5], "largest_move_of_a_slab_atom_but_H_ang": 0.42, "bader_charge_e": 1.72, "atoms'_Hirshfeld_moments_muB": [0.4, 0.4, -0.8], "moment_of_the_cell_muB": 1.5, "work_function_eV": 4.04, "binding_within_the_cluster_lifted_off_and_frozen_eV": 7.38, "binding_of_that_frozen_cluster_to_the_slab_eV": 7.76, "distance_to_its_periodic_image_ang": 9.6, "atoms_from_its_middle_ang": ["W 0.84 -1.04 -0.64", "W -0.73 1.12 -0.63", "W -0.11 -0.08 1.27"], "nearest_slab_atoms_ang": ["O -0.66 1.11 -2.74", "O 0.86 -0.97 -2.74", "O 0.67 -3.08 -1.23", "O -2.73 1.57 -1.23", "O 2.88 -1.50 -1.21", "O -0.56 3.20 -1.21", "Ti -1.17 -0.86 -2.53", "Ti 1.33 0.97 -2.62", "Ti 2.04 -2.64 -2.70", "Ti -1.90 2.74 -2.70"]}, "reacted": {"shape": "planar", "distances_between_neighbours_ang": [2.53, 2.7], "each_atom's_nearest_in_the_slab_ang": ["O 1.94, O 1.97, O 2.09", "O 1.97, O 2.23", "O 1.87, O 1.96, O 2.00"], "heights_over_the_clean_slab's_highest_atom_but_H_ang": [0.58, 0.5, 0.61], "slab_bonds_parted": {"O–Ti": 2}, "largest_move_of_a_slab_atom_but_H_ang": 2.28, "bader_charge_e": 3.06, "atoms'_Hirshfeld_moments_muB": [0.0, -0.2, 0.9], "moment_of_the_cell_muB": 3.9, "work_function_eV": 4.32, "distance_to_its_periodic_image_ang": 7.0, "atoms_from_its_middle_ang": ["W -1.08 0.03 0.01", "W 0.36 -2.05 -0.06", "W 0.73 2.02 0.05"], "nearest_slab_atoms_ang": ["O -0.40 1.27 1.34", "O 1.33 3.82 -0.44", "O -1.10 -0.05 -1.95", "O 0.39 -2.18 -2.03", "O 1.33 1.71 -1.82", "O -3.07 0.41 -0.53", "O 2.44 -2.70 -0.54", "O 0.26 -4.30 -0.56", "Ti 0.94 -0.27 -1.81", "Ti -1.57 -2.17 -1.82", "Ti 0.10 3.36 -2.13", "Ti -2.49 1.42 -2.06", "Ti 1.61 -3.91 -1.90", "Ti 3.38 1.51 -1.99"]}}, "lone_adatom": {"binding_against_the_free_atom_eV": {"r²SCAN+rVV10": 3.92, "PBEsol": 4.64, "rev-vdW-DF2": 4.5}, "in_r²SCAN+rVV10": {"each_atom's_nearest_in_the_slab_ang": ["O 1.80, O 1.82"], "heights_over_the_clean_slab's_highest_atom_but_H_ang": [0.9], "largest_move_of_a_slab_atom_but_H_ang": 0.57, "bader_charge_e": 1.41, "atoms'_Hirshfeld_moments_muB": [2.0], "moment_of_the_cell_muB": 2.5, "work_function_eV": 4.56}}, "free_atom's_unpaired_electrons": {"r²SCAN+rVV10": 6.0, "PBEsol": 6.0, "rev-vdW-DF2": 6.0, "HSE06+D3(BJ)": 6.0}, "bulk_metal_cohesive_energy_eV": {"r²SCAN+rVV10": 8.35, "PBEsol": 9.14, "rev-vdW-DF2": 8.73}, "clean_slab_in_r²SCAN+rVV10": {"band_edges_from_the_vacuum_on_a_2x2_mesh_through_Gamma_eV": [-7.53, -5.3]}, "other_runs": "Those of the lone adatom, the clean slab and the other references are in this pair's record of two atoms, and each smaller cluster's in its own.", "notes_on_the_results": {"doubts": ["With 1, 2 and 3 W a reacted structure lies lower in r²SCAN+rVV10, so the intact ones that the energies use are only metastable.", "The program questioned the state or energy of the lone adatom in HSE06+D3(BJ) (changed_filling, excitonic_instability)."]}, "run_times": ["relaxations with a learned potential, and not DFT, 4 runs (129 atoms): 2 to 28 s each on one shared H100.", "search for a cluster's structures on the learned potential PET-MAD-S v1.6.0 (129 atoms): 1,484 s on 8 vCPUs (AMD EPYC).", "search for a cluster's structures on the learned potential PET-OMat-S v1.0.0 (129 atoms): 848 s on 8 vCPUs (AMD EPYC).", "r²SCAN+rVV10 points of a first look at a cluster, in the DFT code, 8 runs (129 atoms): 457 to 1,990 s each on 8 vCPUs (AMD EPYC 9755, Intel Xeon).", "r²SCAN+rVV10 points of a first look at a cluster (first steps chosen on PET-OMat-S v1.0.0, corrected to them), in the DFT code, 5 runs (129 atoms): 495 to 1,469 s each on 8 vCPUs (AMD EPYC, AMD EPYC 9755, Intel Xeon).", "r²SCAN+rVV10 points of a first look at a cluster (first steps chosen on PET-MAD-S v1.6.0, corrected to them), in the DFT code, 5 runs (129 atoms): 625 to 1,052 s each on 8 vCPUs (AMD EPYC, AMD EPYC 9755, Intel Xeon).", "r²SCAN+rVV10 points that relax a cluster, in the DFT code, 4 runs (129 atoms): 127 to 2,164 s each on 8 vCPUs (AMD EPYC, AMD EPYC 9755).", "r²SCAN+rVV10 points that relax a cluster (first steps chosen on PET-OMat-S v1.0.0, corrected to them), in the DFT code, 2 runs (129 atoms): 685 to 1,895 s each on 8 vCPUs (AMD EPYC, Intel Xeon).", "r²SCAN+rVV10 points that relax a cluster (first steps chosen on PET-MAD-S v1.6.0, corrected to them), in the DFT code, 3 runs (129 atoms): 471 to 1,475 s each on 8 vCPUs (AMD EPYC, Intel Xeon).", "r²SCAN+rVV10 points that relax a cluster, with the search for lower states, in the DFT code, 2 runs (129 atoms): 1,163 to 1,445 s each on 16 vCPUs (AMD EPYC 9755, Intel Xeon 6975P-C).", "r²SCAN+rVV10 points that relax a cluster, with the search for lower states (first steps chosen on PET-MAD-S v1.6.0, corrected to them), in the DFT code, 3 runs (129 atoms): 2,867 to 3,813 s each on 16 vCPUs (Intel Xeon 6975P-C).", "PBEsol points that relax a cluster, with the search for lower states, in the DFT code (129 atoms): 1,103 s on 16 vCPUs (Intel Xeon).", "rev-vdW-DF2 points that relax a cluster, with the search for lower states, in the DFT code (129 atoms): 692 s on 16 vCPUs (Intel Xeon).", "r²SCAN+rVV10 single points of a cluster lifted off its slab, with the search for lower states, in the DFT code, 2 runs (3 atoms): 156 to 967 s each on 8 vCPUs (AMD EPYC, Intel Xeon).", "PBEsol points that relax a cluster, with the search for lower states (first steps chosen on PET-MAD-S v1.6.0, corrected to them), in the DFT code (129 atoms): 3,182 s on 16 vCPUs (Intel Xeon).", "rev-vdW-DF2 points that relax a cluster, with the search for lower states (first steps chosen on PET-MAD-S v1.6.0, corrected to them), in the DFT code (129 atoms): 699 s on 16 vCPUs (AMD EPYC)."]}